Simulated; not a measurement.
{"formula": "Ti2Mn2Sn", "space_group": "Cmmm", "property": "orbital make-up of the electronic states", "method": {"name": "r²SCAN, with Löwdin's projections of the states", "program": "our DFT code", "known_error": "In our tests on 61 crystals, our DFT code and VASP agreed within 0.05 eV on a centre and 1 point on a share nine times in ten, but another choice of orbitals often changes a share by 10 to 60% of itself, and typically moves a centre by 0.1 eV, or by 0.3 for an early metal's d and 0.7 for a metal's p."}, "notes": ["Our DFT code projects the states on free atoms' orbitals, made orthogonal by Löwdin's method, and our own script averages over energy, so counts and shares are approximate.", "A shell's centre is the mean energy of the middle 80% of its filled states, over all its element's atoms, and its marks are the means around their 10% and 90% points. Its count includes its share of the bonds, so a formally empty shell has one too.", "Energies are from the Fermi level, and states are counted down to −12 eV, or −17 for Ti 3d, Sn 5s and Sn 5p. A shell may have gaps between its marks, so its centre is a mean and needn't be a level. Weight in a distant band can pull a mark far out, and the centre too.", "Densities of states are of both spins, and are converged to about 5%, except beside narrow peaks and in dips. Those at the Fermi level are averaged over about 0.1 eV, so beside a steep edge they take in its tail.", "The rest of the states lies in shells that aren't named, such as most elements' outer s, or in no orbital, as between the atoms. Most metals' empty p shells aren't projected on, so their neighbours' counts and shares take in part of that weight.", "These states are calculated without spin–orbit coupling, which would split Sn 5p.", "The remaining notes are on the crystal's structure and ground state.", "r²SCAN can give a metal moments that are too large, or that the real one lacks, and can choose the wrong order.", "r²SCAN's large moments on Mn made several metals' volumes over 5% too large in our tests."], "structure": {"cell": {"a": 4.047, "b": 13.606, "c": 3.134}, "sites": [["Ti", "4i", 0, 0.1366, 0], ["Mn", "4j", 0, 0.3051, 0.5], ["Sn", "2c", 0.5, 0, 0.5]], "relaxed_in": "r²SCAN", "starting_structure": "a guess, made by putting other elements into a known structure and scaling its cell"}, "values": {"filled_shells": {"Ti 3d": {"electrons_per_atom": 2.9, "centre_eV": -1.6, "lower_mark_eV": -3.7, "upper_mark_eV": -0.3}, "Mn 3d": {"electrons_per_atom": 5.7, "centre_eV": -2.54, "lower_mark_eV": -3.9, "upper_mark_eV": -0.9}, "Sn 5s": {"electrons_per_atom": 1.5, "centre_eV": -7.76, "lower_mark_eV": -9.7, "upper_mark_eV": -3.2}, "Sn 5p": {"electrons_per_atom": 3.2, "centre_eV": -3.07, "lower_mark_eV": -6.1, "upper_mark_eV": -0.8}}, "states_at_the_fermi_level_per_eV_per_atom": 0.74, "mean_states_per_eV_per_atom_in_ranges_from_the_fermi_level": {"−1.5 to 0 eV": 0.84, "−0.3 to 0 eV": 0.85, "0 to 0.3 eV": 0.68, "0 to 1.5 eV": 1.03}, "shares_at_the_fermi_level_percent": {"Ti 3d": 50, "Mn 3d": 30, "Sn 5p": 7, "Sn 5s": 2, "the rest": 12}, "states_at_the_fermi_level_per_eV_per_atom_of_its_element": {"Ti 3d": 0.92, "Mn 3d": 0.55, "Sn 5s": 0.066, "Sn 5p": 0.27}}, "ground_state": {"method": "r²SCAN", "program": "our DFT code", "energy_above_hull_meV_per_atom": 166, "magnetic_order": "ferrimagnetic"}, "notes_on_the_results": {"notes": ["Within 1.5 eV of the Fermi level the density of states, per eV and atom and averaged over about 0.1 eV, is highest (1.45) at +1.20 eV. Within 1.5 eV of the Fermi level it is lowest (0.66) at +0.20 eV.", "The remaining notes are on the crystal's structure and ground state.", "The search of magnetic orders also led to another form, with space group Cmmm and 17.34 Å³ per atom, which is 30 meV per atom lower, and which the energy above the hull doesn't count."]}, "run_times": {"this_property": ["Our DFT code, r²SCAN single point with density of states (5 atoms, 891 k-points, 6,069-point k-mesh for the density of states, spin-polarised): 57 s on 16 vCPUs (AMD EPYC)."]}}